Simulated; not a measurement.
{"formula": "Sc3Ru2Si3", "space_group": "Cmcm", "property": "plasma frequency and Fermi velocity", "method": {"name": "r²SCAN", "program": "The DFT code and BoltzTraP2 26.3.1", "known_error": "In our tests on 28 metals, its plasma frequencies missed the measured ones by 13% in the median and were mostly too high, most of all in the magnets Fe and FeSn, at 1.7 and 2.6 times the measured."}, "notes": ["BoltzTraP2 interpolated the bands from 380 irreducible k-points. The sums over the Fermi surface are at 300 K, without spin–orbit coupling. The plasma frequency is Drude's, unscreened. All electrons are taken to have one mean free path λ, which isn't calculated. Correlations that make electrons heavier are left out."], "structure": {"cell": {"a": 4.049, "b": 10.153, "c": 13.088}, "sites": [["Sc", "4c", 0, 0.1461, 0.25], ["Sc", "8f", 0, 0.4232, 0.1145], ["Ru", "8f", 0, 0.2871, 0.5826], ["Si", "4c", 0, 0.834, 0.25], ["Si", "8f", 0, 0.1119, 0.04]], "relaxed_in": "r²SCAN", "starting_structure": "a guess, made by putting other elements into another crystal's structure, and relaxing or resizing it with learned potentials"}, "values": {"plasma_frequency_eV": 2.24, "rms_fermi_velocity_1e5_m_per_s": 2.97, "resistivity_times_mean_free_path_1e-16_ohm_m2": 31.3, "lowest_plasma_frequency_eV": 1.56, "highest_plasma_frequency_eV": 2.95, "resistivity_times_mean_free_path_along_best_axis_1e-16_ohm_m2": 19.1, "resistivity_times_mean_free_path_along_worst_axis_1e-16_ohm_m2": 56.1}, "ground_state": {"method": "r²SCAN", "program": "dft", "energy_above_hull_meV_per_atom": 3, "magnetic_order": "none"}, "notes_on_the_results": {"notes": ["The plasma frequency is 2.95 eV along a, 1.97 along b and 1.56 along c, with a root mean square of 2.24. On their own k-mesh, these sums have 0.36 states per eV and atom at the Fermi level.", "The resistivity times λ is 19.1 × 10⁻¹⁶ Ω m² along a, 38.7 along b and 56.1 along c, with a harmonic mean of 31.3."]}, "run_times": {"this_property": ["r²SCAN single point with band energies, 5 runs (16 atoms, 160 k-points): from 11 s (bands at 60 k-points) to 38 s (bands at 320 k-points) on 16 vCPUs (AMD EPYC), summing to 2.1 min.", "BoltzTraP2, band interpolation and Boltzmann transport, 3 runs (16 atoms, 9 bands): from 4 s (176 irreducible k-points) to 5 s (380 irreducible k-points) on 4 vCPUs (Intel Xeon), summing to 14 s.", "Together these used 35 vCPU-minutes."]}}